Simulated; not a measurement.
{"series": "Adsorption of light diatomic gases on chlorinated monoclinic HfO₂(-111), with 2.3 terminal Cl and 6.9 bridging Cl per nm²", "what_changes": "the molecule", "about": "These values are gathered from the members' own records, and the series may have further members that aren't given here. A pair of members is compared in the methods that have both. The methods disagree on it if two put it in opposite orders, each by more than any stated margin, and it's otherwise too close to tell if one is within that margin. Signs are counted likewise. A percentage is null where the mean size is within the margin. Agreement between methods doesn't show that they're right.", "quantities": [{"quantity": "adsorption energy, in eV", "methods_and_checks": ["Plane-wave PAW DFT, with one adsorbate in a periodic slab's cell. A learned potential proposed the poses, r²SCAN+rVV10 relaxed the best, and the other functionals took its lowest structure, which they relaxed again on metals and left as it was elsewhere, so another form may be lower in them. Each value is for the lowest structure found in which the adsorbate stays whole, counted from the clean slab and the free adsorbate, and is negative for binding. A member that reacted in every start, or in effect in its lowest structure, is missing. Reactions weren't searched for and no barrier was calculated, so a member with no remark on a lower product may be only metastable too. Members can also differ in their cell, as each one's coverage shows, and unlike surfaces in their slab's thickness and in how fully they're ended."], "members": [{"member": "H2", "note": "0.8 per nm²; no bond to the surface; its class is unchecked against measurements", "r²SCAN+rVV10": -0.06, "rev-vdW-DF2": -0.07, "RPBE-D3": -0.08, "HSE06-D3": -0.09, "ωB97M-V": -0.08}, {"member": "N2", "note": "0.8 per nm²; no bond to the surface; its class is unchecked against measurements", "r²SCAN+rVV10": -0.12, "rev-vdW-DF2": -0.11, "RPBE-D3": -0.13, "HSE06-D3": -0.15, "ωB97M-V": -0.14}, {"member": "CO", "note": "0.8 per nm²; no bond to the surface; its class is unchecked against measurements", "r²SCAN+rVV10": -0.15, "rev-vdW-DF2": -0.14, "RPBE-D3": -0.15, "HSE06-D3": -0.19, "ωB97M-V": -0.17}, {"member": "NO", "note": "0.8 per nm²; no bond to the surface; its class is unchecked against measurements", "r²SCAN+rVV10": -0.19, "rev-vdW-DF2": -0.18, "RPBE-D3": -0.16, "HSE06-D3": -0.17, "ωB97M-V": -0.18}, {"member": "O2", "note": "0.8 per nm²; no bond to the surface; its class is unchecked against measurements", "r²SCAN+rVV10": -0.13, "rev-vdW-DF2": -0.1, "RPBE-D3": -0.1, "HSE06-D3": -0.11, "ωB97M-V": -0.13}], "agreement": {"margin": 0.05, "all methods": {"on_each_member's_sign": {"agree": 5, "disagree": 0}, "on_each_pair's_order": {"agree": 2, "disagree": 0, "too_close_to_tell": 8}}, "rev-vdW-DF2 against r²SCAN+rVV10": {"on_each_member's_sign": {"agree": 5, "disagree": 0}, "on_each_pair's_order": {"agree": 4, "disagree": 0, "too_close_to_tell": 6}, "mean_difference": 0.01, "mean_absolute_difference_as_percent_of_the_mean_size": 10.8, "mean_absolute_difference_in_changes_between_members_as_percent_of_their_mean_size": 27.6}, "RPBE-D3 against r²SCAN+rVV10": {"on_each_member's_sign": {"agree": 5, "disagree": 0}, "on_each_pair's_order": {"agree": 3, "disagree": 0, "too_close_to_tell": 7}, "mean_difference": 0.006, "mean_absolute_difference_as_percent_of_the_mean_size": 13.8, "mean_absolute_difference_in_changes_between_members_as_percent_of_their_mean_size": 48.3}, "HSE06-D3 against r²SCAN+rVV10": {"on_each_member's_sign": {"agree": 5, "disagree": 0}, "on_each_pair's_order": {"agree": 4, "disagree": 0, "too_close_to_tell": 6}, "mean_difference": -0.012, "mean_absolute_difference_as_percent_of_the_mean_size": 21.5, "mean_absolute_difference_in_changes_between_members_as_percent_of_their_mean_size": 58.6}, "ωB97M-V against r²SCAN+rVV10": {"on_each_member's_sign": {"agree": 5, "disagree": 0}, "on_each_pair's_order": {"agree": 3, "disagree": 0, "too_close_to_tell": 7}, "mean_difference": -0.01, "mean_absolute_difference_as_percent_of_the_mean_size": 10.8, "mean_absolute_difference_in_changes_between_members_as_percent_of_their_mean_size": 27.6}}}]}